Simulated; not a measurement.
{"material": "P4/nmm BaZrN₂(001) on Fm-3m LiF(100)", "family": "junctions of semiconductors and insulators", "design": {"substrate": "LiF", "film": "BaZrN2", "fit": 1}, "method": "One abrupt interface between two stoichiometric slabs in vacuum, at 0 K, with the film strained to the substrate. Indices are on the axes of each space group's standard setting. Each crystal was relaxed beforehand in r²SCAN+rVV10 in VASP. The learned potential PET-MAD ranked its faces and endings, and with D3 chose the arrangement, and but for magnetic metals and some other magnets set the film's thinning and inner displacements and each slab's far face, which DFT holds as they are. r²SCAN+rVV10 in our DFT code (PAW, 480 eV, dipole correction) relaxed up to 6 Å on each side of the interface, and the same atoms of each slab alone, for up to three pairs of endings. The values are those of the pair with the highest work of separation less the cost of its two cuts, which is the potential's less what the bare slabs gain in DFT. Band edges are those of the unstrained bulk crystals in HSE06, plus any spin–orbit shift from r²SCAN in VASP, lined up by the atoms' potentials in each slab's middle, and followed to the interface along any field there.", "check_against_measurements": {"summary": "The valence offsets were compared with published measurements on 103 pairs, whatever face was measured, and the conduction offsets on 40, many of them derived from measured gaps. They were 0.91 and 0.93 eV off (root mean square). Half of the valence offsets were within 0.38 eV, but 19 missed by over 1 eV, and the worst by 3.9 eV. Sorted afterwards, those with a face that is said to be made neutral by a partly filled plane, or with a warning of a field, did no better than predicting no change, and those with a gap of over 6 eV were about 1.2 eV off. The work and the dipole are unchecked. About a fifth of the library was added after this comparison: most of its magnets, ordered alloys and semimetals, every crystal of over 24 atoms, and those with Pr, Nd or a noble gas.", "properties": {"valence offset": {"bar": "missed, with a mean error in a change of 0.92 eV, against a bar of 0.35 and 1.76 for predicting no change", "least_change_taken_as_resolved": "0.95 eV"}, "conduction offset": {"bar": "missed, with a mean error in a change of 0.70 eV, against a bar of 0.35 and 1.42 for predicting no change", "least_change_taken_as_resolved": "0.95 eV"}}}, "known_limit": "Our DFT code often warns that a k-mesh, which is shifted off Γ, lacks the crystal's symmetry. For 107 bulk crystals with that warning, the HSE06 gaps were within 0.1 eV of VASP's. Its effect on the slabs is untested.", "warnings": ["Nothing tests how far the two crystals would react in time, or whether this interface could be grown. Other faces, endings or oxygen contents can give very different values."], "substrate": {"formula": "LiF", "space_group": "Fm-3m", "lattice_lengths_A": [3.966, 3.966, 3.966], "face": "(100)", "cells_in_the_ending": 1, "outer_planes_before_relaxing": "LiF, LiF at 2.0 Å", "on_the_relaxed_bare_face": "each element's outermost atom lies at a depth of 0.0 Å for F and 0.1 Å for Li", "hse06_gap_eV": 11.85, "r2scan_rvv10_gap_without_spin_orbit_coupling_eV": 10.43, "spin_orbit_coupling_included": false, "bare_ionisation_energy_eV": 9.3, "bare_electron_affinity_eV": -2.55}, "film": {"formula": "BaZrN2", "space_group": "P4/nmm", "lattice_lengths_A": [4.163, 4.163, 8.362], "face": "(001)", "cells_in_the_ending": 1, "outer_planes_before_relaxing": "BaN, Zr at 2.2 Å, N₂ at 2.9 Å", "on_the_relaxed_bare_face": "each element's outermost atom lies at a depth of 0.0 Å for Ba, 0.2 Å for N and 2.2 Å for Zr", "note": "The lattice lengths are the unstrained crystal's, and the bare levels the strained film's.", "hse06_gap_eV": 1.98, "r2scan_rvv10_gap_without_spin_orbit_coupling_eV": 1.43, "spin_orbit_coupling_included": true, "bare_ionisation_energy_eV": 2.87, "bare_electron_affinity_eV": 0.89}, "fit": "4 cells of BaZrN₂(001) on 9 of LiF(100), with [010] along [011], in 70.8 Å² and 258 atoms; the film is strained by +1.1% and +1.1% in the plane and −0.9% along its normal", "values": {"valence_offset_eV": 5.14, "conduction_offset_eV": -4.73, "work_of_separation_J_per_m2": 0.5, "shortest_distance_across_A": 2.18, "interface_dipole_eV": -1.29, "alignment": "straddling (type I), with the lower conduction edge in BaZrN₂ and the higher valence edge in BaZrN₂"}, "standard_errors": {}, "definitions": {"valence_offset_eV": "The film's valence edge less the substrate's.", "conduction_offset_eV": "The film's conduction edge less the substrate's.", "work_of_separation_J_per_m2": "The energy to part the interface into two relaxed slabs, with the film still strained.", "shortest_distance_across_A": "The shortest distance between an atom of the substrate and one of the film.", "interface_dipole_eV": "How far joining raises the film's levels against the substrate's, from where a common vacuum level puts them."}, "search": ["the learned potential PET-MAD, with D3's dispersion, relaxed 32 placings, and has a work of separation of 0.95 J/m² for this one", "LiF ends, before relaxing and in one cell of its face, in LiF, LiF at 2.0 Å", "BaZrN₂ ends, before relaxing and in one cell of its face, in BaN, Zr at 2.2 Å, N₂ at 2.9 Å"], "other_endings": [], "bonding": "shortest distance across 2.18 Å (N–Li, the film's atom first); contacts within 1.17 times their covalent radii and 0.7 Å of both atoms' shortest: N–Li 5.7 per nm² at 2.18–2.21 Å, Ba–F 11.3 per nm² at 2.53–3.18 Å, Ba–Li 7.1 per nm² at 2.91–3.23 Å", "structure": {"cell_A": [[8.414, 0.0, 0.0], [0.0, 8.414, 0.0], [0.0, 0.0, 56.0]], "symbols": "Li F Li F Li F Li F Li F Li F Li F Li F Li F Li F Li F Li F Li F Li F Li F Li F Li F Li F Li F Li F Li F Li F Li F Li F Li F Li F Li F Li F Li F Li F Li F Li F Li F Li F Li F Li F Li F Li F Li F Li F Li F Li F Li F Li F Li F Li F Li F Li F Li F Li F Li F Li F Li F Li F Li F Li F Li F Li F Li F Li F Li F Li F Li F Li F Li F Li F Li F Li F Li F Li F Li F Li F Li F Li F Li F Li F Li F Li F Li F Li F Li F Ba N Zr N N Zr N Ba Ba N Zr N N Zr N Ba Ba N Zr N N Zr N Ba Ba N Zr N N Zr N Ba Ba N Zr N N Zr N Ba Ba N Zr N N Zr N Ba Ba N Zr N N Zr N Ba Ba N Zr N N Zr N Ba Ba N Zr N N Zr N Ba Ba N Zr N N Zr N Ba Ba N Zr N N Zr N Ba Ba N Zr N N Zr N Ba", "substrate_atoms": 162, "positions_from_the_learned_potential_A": [[0.0, 8.41, 7.42], [1.41, 1.4, 7.34], [1.41, 1.4, 9.35], [0.0, 8.41, 9.36], [0.0, 0.0, 11.35], [1.4, 1.4, 11.35], [1.4, 1.4, 13.34], [0.0, 0.0, 13.34], [0.0, 0.0, 15.32], [1.4, 1.4, 15.32], [1.4, 1.4, 17.3], [0.0, 0.0, 17.3], [8.4, 0.01, 19.23], [1.38, 1.4, 19.34], [1.36, 1.4, 21.26], [8.41, 0.0, 21.46], [0.07, 8.32, 23.43], [1.47, 1.4, 23.53], [0.0, 2.8, 7.42], [1.41, 4.21, 7.34], [1.41, 4.21, 9.35], [0.0, 2.8, 9.36], [-0.0, 2.8, 11.35], [1.4, 4.21, 11.35], [1.4, 4.21, 13.34], [-0.0, 2.8, 13.34], [-0.0, 2.8, 15.32], [1.4, 4.21, 15.32], [1.4, 4.21, 17.3], [-0.0, 2.8, 17.3], [8.41, 2.8, 19.22], [1.39, 4.19, 19.31], [1.38, 4.19, 21.22], [8.41, 2.8, 21.47], [0.07, 2.88, 23.45], [1.47, 4.28, 23.35], [0.0, 5.61, 7.42], [1.41, 7.01, 7.34], [1.41, 7.01, 9.35], [0.0, 5.61, 9.36], [-0.0, 5.61, 11.35], [1.4, 7.01, 11.35], [1.4, 7.01, 13.34], [-0.0, 5.61, 13.34], [-0.0, 5.61, 15.32], [1.4, 7.01, 15.32], [1.4, 7.01, 17.3], [-0.0, 5.61, 17.3], [8.41, 5.61, 19.24], [1.38, 7.03, 19.31], [1.38, 7.03, 21.21], [8.4, 5.6, 21.32], [0.05, 5.61, 23.16], [1.47, 6.95, 23.32], [2.81, 8.41, 7.42], [4.21, 1.4, 7.34], [4.21, 1.4, 9.35], [2.81, 8.41, 9.36], [2.8, -0.0, 11.35], [4.21, 1.4, 11.35], [4.21, 1.4, 13.34], [2.8, -0.0, 13.34], [2.8, -0.0, 15.32], [4.21, 1.4, 15.32], [4.21, 1.4, 17.3], [2.8, -0.0, 17.3], [2.8, 0.01, 19.24], [4.22, 1.41, 19.34], [4.23, 1.41, 21.26], [2.8, 0.02, 21.3], [2.81, 8.35, 23.13], [4.14, 1.4, 23.51], [2.81, 2.8, 7.42], [4.21, 4.21, 7.34], [4.21, 4.21, 9.35], [2.81, 2.8, 9.36], [2.8, 2.8, 11.35], [4.21, 4.21, 11.35], [4.21, 4.21, 13.34], [2.8, 2.8, 13.34], [2.8, 2.8, 15.32], [4.21, 4.21, 15.32], [4.21, 4.21, 17.3], [2.8, 2.8, 17.3], [2.8, 2.8, 19.24], [4.22, 4.19, 19.31], [4.22, 4.19, 21.21], [2.8, 2.79, 21.32], [2.81, 2.87, 23.15], [4.15, 4.27, 23.3], [2.81, 5.61, 7.42], [4.21, 7.01, 7.34], [4.21, 7.01, 9.35], [2.81, 5.61, 9.36], [2.8, 5.61, 11.35], [4.21, 7.01, 11.35], [4.21, 7.01, 13.34], [2.8, 5.61, 13.34], [2.8, 5.61, 15.32], [4.21, 7.01, 15.32], [4.21, 7.01, 17.3], [2.8, 5.61, 17.3], [2.8, 5.61, 19.23], [4.22, 7.03, 19.31], [4.22, 7.04, 21.21], [2.8, 5.61, 21.19], [2.82, 5.62, 22.97], [4.15, 6.96, 23.27], [5.61, 8.41, 7.42], [7.02, 1.4, 7.34], [7.02, 1.4, 9.35], [5.61, 8.41, 9.36], [5.61, -0.0, 11.35], [7.01, 1.4, 11.35], [7.01, 1.4, 13.34], [5.61, -0.0, 13.34], [5.61, -0.0, 15.32], [7.01, 1.4, 15.32], [7.01, 1.4, 17.3], [5.61, -0.0, 17.3], [5.62, 0.01, 19.23], [7.01, 1.4, 19.37], [7.01, 1.41, 21.35], [5.62, 0.01, 21.43], [5.53, 8.34, 23.39], [7.0, 1.4, 23.62], [5.61, 2.8, 7.42], [7.02, 4.21, 7.34], [7.02, 4.21, 9.35], [5.61, 2.8, 9.36], [5.61, 2.8, 11.35], [7.01, 4.21, 11.35], [7.01, 4.21, 13.34], [5.61, 2.8, 13.34], [5.61, 2.8, 15.32], [7.01, 4.21, 15.32], [7.01, 4.21, 17.3], [5.61, 2.8, 17.3], [5.61, 2.8, 19.23], [7.01, 4.19, 19.34], [7.01, 4.18, 21.26], [5.61, 2.8, 21.45], [5.51, 2.89, 23.41], [7.0, 4.27, 23.53], [5.61, 5.61, 7.42], [7.02, 7.01, 7.34], [7.02, 7.01, 9.35], [5.61, 5.61, 9.36], [5.61, 5.61, 11.35], [7.01, 7.01, 11.35], [7.01, 7.01, 13.34], [5.61, 5.61, 13.34], [5.61, 5.61, 15.32], [7.01, 7.01, 15.32], [7.01, 7.01, 17.3], [5.61, 5.61, 17.3], [5.61, 5.61, 19.24], [7.01, 7.03, 19.34], [7.01, 7.04, 21.26], [5.63, 5.61, 21.3], [5.54, 5.62, 23.13], [7.0, 6.95, 23.52], [0.63, 3.47, 48.66], [6.93, 1.36, 48.35], [6.93, 1.37, 46.38], [6.93, 3.47, 45.67], [0.63, 1.36, 45.67], [0.62, 3.47, 44.96], [0.62, 3.47, 42.98], [6.93, 1.37, 42.81], [0.62, 3.47, 40.27], [6.93, 1.37, 40.1], [6.93, 1.37, 38.12], [6.93, 3.47, 37.4], [0.62, 1.37, 37.4], [0.62, 3.47, 36.68], [0.62, 3.47, 34.69], [6.93, 1.37, 34.52], [0.62, 3.47, 31.98], [6.93, 1.37, 31.81], [6.94, 1.37, 29.83], [6.94, 3.47, 29.14], [0.62, 1.37, 29.14], [0.63, 3.48, 28.41], [0.63, 3.5, 26.47], [6.93, 1.37, 26.24], [4.84, 3.47, 48.66], [2.73, 1.36, 48.35], [2.73, 1.37, 46.38], [2.73, 3.47, 45.67], [4.83, 1.36, 45.67], [4.83, 3.47, 44.96], [4.83, 3.47, 42.98], [2.73, 1.37, 42.81], [4.83, 3.47, 40.27], [2.73, 1.37, 40.1], [2.73, 1.37, 38.12], [2.73, 3.47, 37.4], [4.83, 1.37, 37.4], [4.83, 3.47, 36.68], [4.83, 3.47, 34.69], [2.73, 1.37, 34.52], [4.83, 3.47, 31.98], [2.73, 1.37, 31.81], [2.73, 1.37, 29.82], [2.73, 3.47, 29.16], [4.83, 1.36, 29.15], [4.82, 3.48, 28.41], [4.84, 3.44, 26.47], [2.79, 1.34, 26.06], [0.63, 7.68, 48.66], [6.93, 5.57, 48.35], [6.93, 5.57, 46.38], [6.93, 7.68, 45.67], [0.63, 5.57, 45.67], [0.62, 7.68, 44.96], [0.62, 7.68, 42.98], [6.93, 5.57, 42.81], [0.62, 7.68, 40.27], [6.93, 5.57, 40.1], [6.93, 5.57, 38.12], [6.93, 7.68, 37.4], [0.62, 5.57, 37.4], [0.62, 7.68, 36.68], [0.62, 7.68, 34.69], [6.93, 5.57, 34.52], [0.62, 7.68, 31.98], [6.93, 5.57, 31.81], [6.93, 5.58, 29.82], [6.94, 7.68, 29.14], [0.63, 5.57, 29.16], [0.63, 7.67, 28.41], [0.63, 7.65, 26.47], [6.92, 5.59, 26.06], [4.84, 7.68, 48.66], [2.73, 5.57, 48.35], [2.73, 5.57, 46.38], [2.73, 7.68, 45.67], [4.83, 5.57, 45.67], [4.83, 7.68, 44.96], [4.83, 7.68, 42.98], [2.73, 5.57, 42.81], [4.83, 7.68, 40.27], [2.73, 5.57, 40.1], [2.73, 5.57, 38.12], [2.73, 7.68, 37.4], [4.83, 5.57, 37.4], [4.83, 7.68, 36.68], [4.83, 7.68, 34.69], [2.73, 5.57, 34.52], [4.83, 7.68, 31.98], [2.73, 5.57, 31.81], [2.73, 5.57, 29.83], [2.73, 7.68, 29.16], [4.83, 5.57, 29.16], [4.82, 7.67, 28.41], [4.85, 7.72, 26.48], [2.62, 5.52, 25.97]], "relaxed_positions_A": [[0.0, 8.41, 7.42], [1.41, 1.4, 7.34], [1.41, 1.4, 9.35], [0.0, 8.41, 9.36], [0.0, 0.0, 11.35], [1.4, 1.4, 11.35], [1.4, 1.4, 13.34], [0.0, 0.0, 13.34], [0.0, 0.0, 15.32], [1.4, 1.4, 15.32], [1.4, 1.4, 17.3], [0.0, 0.0, 17.3], [8.38, 0.03, 19.31], [1.4, 1.4, 19.31], [1.3, 1.4, 21.35], [8.4, 0.0, 21.33], [0.23, 8.15, 24.07], [1.48, 1.4, 23.56], [0.0, 2.8, 7.42], [1.41, 4.21, 7.34], [1.41, 4.21, 9.35], [0.0, 2.8, 9.36], [0.0, 2.8, 11.35], [1.4, 4.21, 11.35], [1.4, 4.21, 13.34], [0.0, 2.8, 13.34], [0.0, 2.8, 15.32], [1.4, 4.21, 15.32], [1.4, 4.21, 17.3], [0.0, 2.8, 17.3], [8.38, 2.77, 19.31], [1.39, 4.19, 19.29], [1.35, 4.16, 21.23], [8.41, 2.8, 21.34], [0.24, 3.05, 24.07], [1.48, 4.29, 23.29], [0.0, 5.61, 7.42], [1.41, 7.01, 7.34], [1.41, 7.01, 9.35], [0.0, 5.61, 9.36], [0.0, 5.61, 11.35], [1.4, 7.01, 11.35], [1.4, 7.01, 13.34], [0.0, 5.61, 13.34], [0.0, 5.61, 15.32], [1.4, 7.01, 15.32], [1.4, 7.01, 17.3], [0.0, 5.61, 17.3], [8.39, 5.61, 19.29], [1.39, 7.02, 19.29], [1.35, 7.06, 21.23], [8.39, 5.61, 21.3], [0.04, 5.61, 23.12], [1.48, 6.93, 23.28], [2.81, 8.41, 7.42], [4.21, 1.4, 7.34], [4.21, 1.4, 9.35], [2.81, 8.41, 9.36], [2.8, 0.0, 11.35], [4.21, 1.4, 11.35], [4.21, 1.4, 13.34], [2.8, 0.0, 13.34], [2.8, 0.0, 15.32], [4.21, 1.4, 15.32], [4.21, 1.4, 17.3], [2.8, 0.0, 17.3], [2.8, 0.02, 19.29], [4.21, 1.4, 19.31], [4.3, 1.4, 21.35], [2.8, 0.02, 21.3], [2.8, 8.37, 23.12], [4.11, 1.4, 23.55], [2.81, 2.8, 7.42], [4.21, 4.21, 7.34], [4.21, 4.21, 9.35], [2.81, 2.8, 9.36], [2.8, 2.8, 11.35], [4.21, 4.21, 11.35], [4.21, 4.21, 13.34], [2.8, 2.8, 13.34], [2.8, 2.8, 15.32], [4.21, 4.21, 15.32], [4.21, 4.21, 17.3], [2.8, 2.8, 17.3], [2.8, 2.78, 19.29], [4.22, 4.19, 19.29], [4.25, 4.15, 21.23], [2.8, 2.78, 21.3], [2.8, 2.85, 23.12], [4.13, 4.28, 23.27], [2.81, 5.61, 7.42], [4.21, 7.01, 7.34], [4.21, 7.01, 9.35], [2.81, 5.61, 9.36], [2.8, 5.61, 11.35], [4.21, 7.01, 11.35], [4.21, 7.01, 13.34], [2.8, 5.61, 13.34], [2.8, 5.61, 15.32], [4.21, 7.01, 15.32], [4.21, 7.01, 17.3], [2.8, 5.61, 17.3], [2.8, 5.61, 19.26], [4.22, 7.02, 19.29], [4.26, 7.06, 21.23], [2.8, 5.61, 21.16], [2.81, 5.61, 22.9], [4.13, 6.94, 23.26], [5.61, 8.41, 7.42], [7.02, 1.4, 7.34], [7.02, 1.4, 9.35], [5.61, 8.41, 9.36], [5.61, 0.0, 11.35], [7.01, 1.4, 11.35], [7.01, 1.4, 13.34], [5.61, 0.0, 13.34], [5.61, 0.0, 15.32], [7.01, 1.4, 15.32], [7.01, 1.4, 17.3], [5.61, 0.0, 17.3], [5.64, 0.03, 19.31], [7.01, 1.4, 19.26], [7.01, 1.4, 21.73], [5.61, 0.01, 21.33], [5.36, 8.18, 24.04], [6.98, 1.39, 23.72], [5.61, 2.8, 7.42], [7.02, 4.21, 7.34], [7.02, 4.21, 9.35], [5.61, 2.8, 9.36], [5.61, 2.8, 11.35], [7.01, 4.21, 11.35], [7.01, 4.21, 13.34], [5.61, 2.8, 13.34], [5.61, 2.8, 15.32], [7.01, 4.21, 15.32], [7.01, 4.21, 17.3], [5.61, 2.8, 17.3], [5.64, 2.77, 19.31], [7.01, 4.2, 19.31], [7.01, 4.11, 21.35], [5.61, 2.8, 21.33], [5.34, 3.03, 24.06], [7.01, 4.29, 23.55], [5.61, 5.61, 7.42], [7.02, 7.01, 7.34], [7.02, 7.01, 9.35], [5.61, 5.61, 9.36], [5.61, 5.61, 11.35], [7.01, 7.01, 11.35], [7.01, 7.01, 13.34], [5.61, 5.61, 13.34], [5.61, 5.61, 15.32], [7.01, 7.01, 15.32], [7.01, 7.01, 17.3], [5.61, 5.61, 17.3], [5.63, 5.61, 19.29], [7.01, 7.01, 19.31], [7.01, 7.11, 21.34], [5.63, 5.61, 21.29], [5.56, 5.61, 23.11], [7.01, 6.92, 23.55], [0.68, 3.49, 48.41], [6.98, 1.38, 48.1], [6.98, 1.38, 46.13], [6.98, 3.49, 45.41], [0.67, 1.38, 45.41], [0.67, 3.49, 44.71], [0.67, 3.49, 42.73], [6.98, 1.39, 42.56], [0.67, 3.49, 40.02], [6.98, 1.39, 39.85], [6.98, 1.39, 37.86], [6.98, 3.49, 37.14], [0.67, 1.39, 37.15], [0.67, 3.49, 36.43], [0.67, 3.49, 34.44], [6.98, 1.39, 34.27], [0.67, 3.49, 31.73], [6.98, 1.39, 31.56], [6.98, 1.39, 29.6], [6.98, 3.49, 28.86], [0.67, 1.39, 28.86], [0.68, 3.5, 28.14], [0.65, 3.47, 26.17], [6.98, 1.39, 26.25], [4.88, 3.49, 48.41], [2.77, 1.38, 48.1], [2.77, 1.38, 46.13], [2.77, 3.49, 45.41], [4.88, 1.38, 45.41], [4.88, 3.49, 44.71], [4.88, 3.49, 42.73], [2.77, 1.39, 42.56], [4.87, 3.49, 40.02], [2.77, 1.39, 39.85], [2.77, 1.39, 37.86], [2.77, 3.49, 37.14], [4.87, 1.39, 37.15], [4.87, 3.49, 36.43], [4.88, 3.49, 34.44], [2.77, 1.39, 34.27], [4.87, 3.49, 31.73], [2.77, 1.39, 31.56], [2.77, 1.39, 29.58], [2.77, 3.49, 28.86], [4.88, 1.39, 28.87], [4.87, 3.49, 28.14], [4.91, 3.45, 26.17], [2.79, 1.37, 25.99], [0.68, 7.69, 48.41], [6.98, 5.59, 48.1], [6.98, 5.59, 46.13], [6.98, 7.69, 45.41], [0.67, 5.59, 45.41], [0.67, 7.7, 44.71], [0.67, 7.7, 42.73], [6.98, 5.59, 42.56], [0.67, 7.7, 40.02], [6.98, 5.59, 39.85], [6.98, 5.59, 37.86], [6.98, 7.7, 37.14], [0.67, 5.59, 37.15], [0.67, 7.7, 36.43], [0.67, 7.7, 34.44], [6.98, 5.59, 34.27], [0.67, 7.7, 31.73], [6.98, 5.59, 31.56], [6.98, 5.59, 29.58], [6.98, 7.7, 28.87], [0.67, 5.59, 28.86], [0.68, 7.69, 28.14], [0.64, 7.72, 26.17], [6.95, 5.6, 25.99], [4.88, 7.69, 48.41], [2.77, 5.59, 48.1], [2.77, 5.59, 46.13], [2.77, 7.69, 45.41], [4.88, 5.59, 45.41], [4.88, 7.7, 44.71], [4.88, 7.7, 42.73], [2.77, 5.59, 42.56], [4.87, 7.7, 40.02], [2.77, 5.59, 39.85], [2.77, 5.59, 37.86], [2.77, 7.7, 37.14], [4.87, 5.59, 37.15], [4.87, 7.7, 36.43], [4.88, 7.7, 34.44], [2.77, 5.59, 34.27], [4.87, 7.7, 31.73], [2.77, 5.59, 31.56], [2.77, 5.59, 29.57], [2.77, 7.7, 28.86], [4.88, 5.59, 28.86], [4.87, 7.69, 28.14], [4.93, 7.75, 26.17], [2.72, 5.56, 25.82]], "largest_force_eV_per_A": 0.054}, "run_times": ["structure search with the learned potential PET-MAD and D3 (258 atoms): 254 s on 16 vCPUs (AMD EPYC).", "r²SCAN+rVV10 potentials and edges of a bulk crystal in our DFT code, 2 runs (2 to 8 atoms): 4 s each on 16 vCPUs (AMD EPYC).", "HSE06 band edges of a bulk crystal in our DFT code, 2 runs (2 to 8 atoms): 4 to 23 s each on 16 vCPUs (AMD EPYC).", "r²SCAN+rVV10 relaxation of a slab in our DFT code (258 atoms): 2,614 s on 16 vCPUs (Intel Xeon).", "r²SCAN+rVV10 single point of a slab in our DFT code (258 atoms): 331 s on 60 vCPUs (Intel Xeon).", "r²SCAN+rVV10 relaxation of a slab in our DFT code, 2 runs (96 to 162 atoms): 69 to 102 s each on 16 vCPUs (AMD EPYC, Intel Xeon).", "r²SCAN+rVV10 single point of a slab in our DFT code, 2 runs (96 to 162 atoms): 136 to 151 s each on 16 vCPUs (Intel Xeon)."]}